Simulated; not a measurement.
{"material": "Fddd RuAl₂(001) on Fm-3m ZrO₂(111)", "family": "junctions of semiconductors and insulators", "design": {"substrate": "ZrO2 Fm-3m", "film": "RuAl2", "fit": 1}, "method": "One abrupt interface between two stoichiometric slabs in vacuum, at 0 K, with the film strained to the substrate. Each crystal was relaxed beforehand in r²SCAN+rVV10 in VASP. The learned potential PET-MAD ranked its faces and endings, and with D3 chose the arrangement, and but for a ferromagnet set the film's thinning and inner displacements and each slab's far face, which DFT holds as they are. r²SCAN+rVV10 in our DFT code (PAW, 480 eV, dipole correction) relaxed up to 6 Å on each side of the interface, and the same atoms of each slab alone, for up to three pairs of endings. The values are those of the pair with the highest work of separation less what its two cuts cost in the potential. Band edges are those of the unstrained bulk crystals in HSE06, plus any spin–orbit shift from r²SCAN in VASP, lined up by the atoms' potentials in each slab's middle, and followed to the interface along any field there.", "check_against_measurements": {"summary": "The valence offsets were compared with published measurements on 103 pairs, whatever face was measured, and the conduction offsets on 40, many of them derived from measured gaps. They were 0.91 and 0.93 eV off (root mean square). Half of the valence offsets were within 0.38 eV, but 19 missed by over 1 eV, and the worst by 3.9 eV. Sorted afterwards, those with a face that is said to be made neutral by a partly filled plane, or with a warning of a field, did no better than predicting no change, and those with a gap of over 6 eV were about 1.2 eV off. The work and the dipole are unchecked. About a fifth of the library was added after this comparison: most of its magnets, ordered alloys and semimetals, every crystal of over 24 atoms, and those with Pr, Nd or a noble gas.", "properties": {"valence offset": {"bar": "missed, with a mean error in a change of 0.92 eV, against a bar of 0.35 and 1.76 for predicting no change", "least_change_taken_as_resolved": "0.95 eV"}, "conduction offset": {"bar": "missed, with a mean error in a change of 0.70 eV, against a bar of 0.35 and 1.42 for predicting no change", "least_change_taken_as_resolved": "0.95 eV"}}}, "known_limit": "Our DFT code often warns that a k-mesh, which is shifted off Γ, lacks the crystal's symmetry. For 107 bulk crystals with that warning, the HSE06 gaps were within 0.1 eV of VASP's. Its effect on the slabs is untested.", "warnings": ["Nothing tests whether the two crystals would react, or whether this interface could be grown. Other faces, endings or oxygen contents can give very different values."], "caution": "Some of these results are doubtful; see the notes after them.", "substrate": {"formula": "ZrO2", "space_group": "Fm-3m", "lattice_lengths_A": [5.081, 5.081, 5.081], "face": "(111)", "cells_in_the_ending": 1, "outer_planes_before_relaxing": "O, Zr at 0.7 Å, O at 1.5 Å, O at 2.9 Å", "hse06_gap_eV": 5.0, "spin_orbit_coupling_included": true, "bare_ionisation_energy_eV": 7.88, "bare_electron_affinity_eV": 2.89}, "film": {"formula": "RuAl2", "space_group": "Fddd", "lattice_lengths_A": [4.699, 7.963, 8.772], "face": "(001)", "cells_in_the_ending": 1, "outer_planes_before_relaxing": "RuAl₂, RuAl₂ at 2.2 Å", "hse06_gap_eV": 0.59, "spin_orbit_coupling_included": true, "bare_ionisation_energy_eV": 4.31, "bare_electron_affinity_eV": 3.72}, "fit": "4 cells of RuAl₂(001) on 7 of ZrO₂(111), with [1-10] along [2-31], in 78.2 Å² and 279 atoms; the film is strained by +3.4% and +1.1% in the plane and −0.8% along its normal", "values": {"valence_offset_eV": 4.14, "conduction_offset_eV": -0.26, "work_of_separation_J_per_m2": 1.19, "shortest_distance_across_A": 1.8, "interface_dipole_eV": 0.58, "alignment": "straddling (type I), with the lower conduction edge in RuAl₂ and the higher valence edge in RuAl₂"}, "standard_errors": {}, "definitions": {"valence_offset_eV": "The film's valence edge less the substrate's.", "conduction_offset_eV": "The film's conduction edge less the substrate's.", "work_of_separation_J_per_m2": "The energy to part the interface into two relaxed slabs, with the film still strained.", "shortest_distance_across_A": "The shortest distance between an atom of the substrate and one of the film.", "interface_dipole_eV": "How far joining raises the film's levels against the substrate's, from where a common vacuum level puts them."}, "search": ["the learned potential PET-MAD, with D3's dispersion, relaxed 32 placings, and has a work of separation of 1.47 J/m² for this one", "ZrO₂ ends, before relaxing and in one cell of its face, in O, Zr at 0.7 Å, O at 1.5 Å, O at 2.9 Å", "RuAl₂ ends, before relaxing and in one cell of its face, in RuAl₂, RuAl₂ at 2.2 Å"], "other_endings": [], "bonding": "shortest distance across 1.80 Å (Al–O, the film's atom first); contacts within 1.17 times their covalent radii and 0.7 Å of both atoms' shortest: Al–O 6.4 per nm² at 1.80–2.04 Å, Ru–O 3.8 per nm² at 2.20–2.30 Å, Ru–Zr 3.8 per nm² at 2.72–3.04 Å, Al–Zr 3.8 per nm² at 2.98–3.24 Å", "structure": {"cell_A": [[-1.796, 9.334, 0.0], [-7.185, -6.223, 0.0], [0.0, 0.0, 56.0]], "symbols": "O Zr O O Zr O O Zr O O Zr O O Zr O O Zr O O Zr O O Zr O O Zr O O Zr O O Zr O O Zr O O Zr O O Zr O O Zr O O Zr O O Zr O O Zr O O Zr O O Zr O O Zr O O Zr O O Zr O O Zr O O Zr O O Zr O O Zr O O Zr O O Zr O O Zr O O Zr O O Zr O O Zr O O Zr O O Zr O O Zr O O Zr O O Zr O O Zr O O Zr O O Zr O O Zr O O Zr O O Zr O O Zr O O Zr O O Zr O O Zr O O Zr O Ru Al Al Ru Al Al Ru Al Al Ru Al Al Ru Al Al Ru Al Al Ru Al Al Ru Al Al Ru Al Al Ru Al Al Ru Al Al Ru Al Al Ru Al Al Ru Al Al Ru Al Al Ru Al Al Ru Al Al Ru Al Al Ru Al Al Ru Al Al Ru Al Al Ru Al Al Ru Al Al Ru Al Al Ru Al Al Ru Al Al Ru Al Al Ru Al Al Ru Al Al Ru Al Al Ru Al Al Ru Al Al Ru Al Al Ru Al Al Ru Al Al Ru Al Al Ru Al Al Ru Al Al Ru Al Al Ru Al Al Ru Al Al Ru Al Al Ru Al Al Ru Al Al", "substrate_atoms": 147, "positions_from_the_learned_potential_A": [[-5.39, -1.04, 6.52], [-5.39, -3.12, 7.31], [-3.59, -2.08, 8.05], [-5.39, -3.11, 9.46], [-3.6, -2.08, 10.21], [-5.39, -1.04, 10.94], [-3.59, -2.07, 12.41], [-5.39, -1.04, 13.14], [-5.39, -3.11, 13.87], [-5.39, -1.04, 15.34], [-5.39, -3.11, 16.07], [-3.59, -2.07, 16.81], [-5.39, -3.11, 18.27], [-3.59, -2.07, 19.01], [-5.39, -1.04, 19.74], [-3.57, -2.1, 21.18], [-5.39, -1.04, 21.84], [-5.4, -3.07, 22.7], [-5.63, -1.23, 24.72], [-5.32, -3.23, 24.94], [-3.47, -2.17, 25.88], [-7.18, 2.07, 6.52], [-7.19, -0.01, 7.31], [-5.39, 1.04, 8.05], [-7.18, -0.0, 9.46], [-5.39, 1.03, 10.21], [-7.18, 2.07, 10.94], [-5.39, 1.04, 12.41], [-7.19, 2.07, 13.14], [-7.19, 0.0, 13.87], [-7.19, 2.07, 15.34], [-7.19, 0.0, 16.07], [-5.39, 1.04, 16.81], [-7.19, 0.0, 18.27], [-5.39, 1.04, 19.01], [-7.19, 2.07, 19.74], [-5.31, 1.06, 21.23], [-7.23, 2.02, 21.99], [-7.06, -0.03, 22.61], [-7.78, 1.72, 24.23], [-7.28, -0.0, 25.18], [-5.33, 1.15, 25.47], [-3.59, 2.07, 6.52], [-3.59, -0.01, 7.31], [-1.79, 1.04, 8.05], [-3.59, -0.0, 9.46], [-1.8, 1.03, 10.21], [-3.59, 2.07, 10.94], [-1.8, 1.04, 12.41], [-3.59, 2.07, 13.14], [-3.59, 0.0, 13.87], [-3.59, 2.07, 15.34], [-3.59, 0.0, 16.07], [-1.8, 1.04, 16.81], [-3.59, 0.0, 18.27], [-1.8, 1.04, 19.01], [-3.59, 2.07, 19.74], [-1.91, 1.01, 21.29], [-3.63, 2.13, 21.87], [-3.7, -0.33, 22.91], [-3.52, 2.03, 23.98], [-3.61, -0.09, 25.04], [-1.94, 1.27, 25.69], [-5.39, 5.19, 6.52], [-5.39, 3.1, 7.31], [-3.59, 4.15, 8.05], [-5.39, 3.11, 9.46], [-3.6, 4.15, 10.21], [-5.39, 5.18, 10.94], [-3.59, 4.15, 12.41], [-5.39, 5.19, 13.14], [-5.39, 3.11, 13.87], [-5.39, 5.19, 15.34], [-5.39, 3.11, 16.07], [-3.59, 4.15, 16.81], [-5.39, 3.11, 18.27], [-3.59, 4.15, 19.01], [-5.39, 5.19, 19.74], [-3.65, 4.12, 21.3], [-5.43, 5.21, 21.88], [-5.56, 3.08, 22.8], [-5.36, 5.28, 24.15], [-5.15, 3.15, 24.87], [-3.52, 4.16, 25.55], [-7.18, -4.15, 6.52], [-1.8, 9.33, 7.31], [-7.18, 4.15, 8.05], [-8.98, 3.11, 9.46], [-7.19, 4.15, 10.21], [-7.18, -4.15, 10.94], [-7.19, 4.15, 12.41], [-7.19, -4.15, 13.14], [-0.0, 0.0, 13.87], [-7.19, -4.15, 15.34], [-0.0, 0.0, 16.07], [-7.19, 4.15, 16.81], [-0.0, 0.0, 18.27], [-7.19, 4.15, 19.01], [-7.19, -4.15, 19.74], [-7.17, 4.17, 21.21], [-7.14, -4.14, 21.88], [-7.2, -6.12, 22.66], [-7.14, -4.08, 24.23], [-7.2, -6.07, 24.89], [-7.03, 3.84, 25.44], [-1.79, 5.19, 6.52], [-1.8, 3.1, 7.31], [-7.18, -2.08, 8.05], [-1.8, 3.11, 9.46], [-7.19, -2.08, 10.21], [-1.8, 5.18, 10.94], [-7.19, -2.07, 12.41], [-1.8, 5.19, 13.14], [-1.8, 3.11, 13.87], [-1.8, 5.19, 15.34], [-1.8, 3.11, 16.07], [-7.19, -2.07, 16.81], [-1.8, 3.11, 18.27], [-7.19, -2.07, 19.01], [-1.8, 5.19, 19.74], [-7.17, -2.08, 21.17], [-1.69, 5.23, 21.92], [-1.71, 3.15, 22.61], [-1.71, 5.24, 24.08], [-1.84, 3.13, 24.66], [-7.84, -2.23, 26.14], [-1.79, -1.04, 6.52], [-3.59, 6.21, 7.31], [-1.79, 7.26, 8.05], [-3.59, 6.22, 9.46], [-1.8, 7.26, 10.21], [-1.8, -1.04, 10.94], [-1.8, 7.26, 12.41], [-1.8, -1.04, 13.14], [-3.59, 6.22, 13.87], [-1.8, -1.04, 15.34], [-3.59, 6.22, 16.07], [-1.8, 7.26, 16.81], [-3.59, 6.22, 18.27], [-1.8, 7.26, 19.01], [-1.8, -1.04, 19.74], [-1.81, 7.28, 21.26], [-1.82, -1.02, 21.92], [-3.58, 6.26, 22.68], [-1.68, -1.03, 24.34], [-3.56, 6.21, 24.74], [-2.1, 6.53, 26.27], [-2.75, 7.76, 49.3], [-7.2, 2.06, 49.48], [-7.29, -5.22, 49.48], [-2.3, 5.42, 47.18], [-8.6, 1.76, 47.25], [-5.89, -4.91, 47.25], [-7.69, 0.76, 45.04], [-0.49, -0.23, 45.06], [-6.81, 3.31, 45.06], [-8.14, 3.1, 42.89], [-5.46, -3.69, 42.89], [-1.84, 6.76, 42.89], [-2.75, 7.76, 40.71], [-7.23, 2.1, 40.71], [-7.25, -5.24, 40.71], [-2.3, 5.43, 38.54], [-8.6, 1.76, 38.54], [-5.88, -4.9, 38.54], [-7.69, 0.76, 36.36], [-0.49, -0.23, 36.36], [-6.8, 3.31, 36.36], [-8.14, 3.1, 34.18], [-5.46, -3.69, 34.18], [-1.84, 6.76, 34.18], [-2.75, 7.77, 32.05], [-7.19, 2.12, 32.03], [-7.25, -5.23, 31.99], [-2.28, 5.41, 29.88], [-8.61, 1.77, 29.94], [-5.85, -4.91, 29.77], [-7.71, 0.82, 27.79], [-0.48, -0.18, 27.84], [-6.85, 3.45, 27.38], [-1.85, 3.09, 49.3], [-6.3, -2.6, 49.48], [-8.18, -0.55, 49.48], [-1.41, 0.76, 47.18], [-7.7, -2.91, 47.25], [-6.79, -0.24, 47.25], [-6.79, -3.91, 45.04], [-1.39, 4.43, 45.06], [-5.91, -1.35, 45.06], [-7.24, -1.57, 42.89], [-6.35, 0.98, 42.89], [-0.94, 2.1, 42.89], [-1.85, 3.09, 40.71], [-6.33, -2.57, 40.71], [-8.15, -0.58, 40.71], [-1.4, 0.76, 38.54], [-7.7, -2.91, 38.54], [-6.78, -0.24, 38.54], [-6.79, -3.91, 36.36], [-1.39, 4.43, 36.36], [-5.91, -1.35, 36.36], [-7.24, -1.57, 34.18], [-6.35, 0.98, 34.18], [-0.94, 2.1, 34.18], [-1.85, 3.09, 32.01], [-6.33, -2.57, 32.02], [-8.15, -0.58, 32.03], [-1.46, 0.8, 29.86], [-7.66, -2.91, 29.84], [-6.79, -0.2, 29.88], [-6.63, -3.79, 27.7], [-1.49, 4.38, 27.69], [-5.82, -1.3, 27.78], [-6.34, 4.65, 49.3], [-3.61, 5.17, 49.48], [-3.69, -2.11, 49.48], [-5.9, 2.31, 47.18], [-5.0, 4.87, 47.25], [-2.3, -1.8, 47.25], [-4.1, 3.87, 45.04], [-4.08, -3.35, 45.06], [-3.22, 6.43, 45.06], [-4.55, 6.21, 42.89], [-1.86, -0.58, 42.89], [-5.43, 3.65, 42.89], [-6.34, 4.65, 40.71], [-3.64, 5.21, 40.71], [-3.66, -2.13, 40.71], [-5.89, 2.32, 38.54], [-5.01, 4.87, 38.54], [-2.29, -1.79, 38.54], [-4.1, 3.87, 36.36], [-4.08, -3.35, 36.36], [-3.21, 6.42, 36.36], [-4.55, 6.21, 34.18], [-1.86, -0.58, 34.18], [-5.43, 3.65, 34.18], [-6.34, 4.64, 32.01], [-3.63, 5.21, 32.02], [-3.68, -2.15, 32.05], [-5.91, 2.33, 29.83], [-4.98, 4.83, 29.84], [-2.31, -1.76, 29.94], [-4.12, 3.87, 27.66], [-4.06, -3.33, 27.68], [-3.15, 6.5, 27.81], [-5.45, -0.02, 49.3], [-2.71, 0.51, 49.48], [-4.59, 2.56, 49.48], [-5.0, -2.35, 47.18], [-4.11, 0.2, 47.25], [-3.2, 2.87, 47.25], [-3.2, -0.8, 45.04], [-4.98, 1.32, 45.06], [-2.32, 1.76, 45.06], [-3.65, 1.54, 42.89], [-2.76, 4.09, 42.89], [-4.53, -1.01, 42.89], [-5.44, -0.02, 40.71], [-2.74, 0.54, 40.71], [-4.56, 2.53, 40.71], [-5.0, -2.35, 38.54], [-4.11, 0.2, 38.54], [-3.19, 2.88, 38.54], [-3.2, -0.8, 36.36], [-4.98, 1.32, 36.36], [-2.31, 1.76, 36.36], [-3.65, 1.54, 34.18], [-2.76, 4.09, 34.18], [-4.53, -1.01, 34.18], [-5.44, -0.0, 32.03], [-2.76, 0.54, 32.01], [-4.54, 2.55, 31.97], [-4.97, -2.34, 29.91], [-4.16, 0.26, 29.78], [-3.16, 2.87, 29.75], [-3.18, -0.89, 27.78], [-5.2, 1.33, 27.43], [-2.43, 1.55, 27.49]], "relaxed_positions_A": [[-5.39, -1.04, 6.52], [-5.39, -3.12, 7.31], [-3.59, -2.08, 8.05], [-5.39, -3.11, 9.46], [-3.6, -2.08, 10.21], [-5.39, -1.04, 10.94], [-3.59, -2.07, 12.41], [-5.39, -1.04, 13.14], [-5.39, -3.11, 13.87], [-5.39, -1.04, 15.34], [-5.39, -3.11, 16.07], [-3.59, -2.07, 16.81], [-5.39, -3.11, 18.27], [-3.59, -2.07, 19.01], [-5.39, -1.04, 19.74], [-3.56, -2.1, 21.16], [-5.38, -1.05, 21.88], [-5.39, -3.07, 22.68], [-5.65, -1.25, 24.67], [-5.31, -3.24, 25.01], [-3.47, -2.15, 25.87], [-7.18, 2.07, 6.52], [-7.19, -0.01, 7.31], [-5.39, 1.04, 8.05], [-7.18, -0.0, 9.46], [-5.39, 1.03, 10.21], [-7.18, 2.07, 10.94], [-5.39, 1.04, 12.41], [-7.19, 2.07, 13.14], [-7.19, 0.0, 13.87], [-7.19, 2.07, 15.34], [-7.19, 0.0, 16.07], [-5.39, 1.04, 16.81], [-7.19, 0.0, 18.27], [-5.39, 1.04, 19.01], [-7.19, 2.07, 19.74], [-5.31, 1.06, 21.2], [-7.25, 2.02, 22.06], [-7.07, -0.04, 22.53], [-7.78, 1.7, 24.19], [-7.26, 0.0, 25.24], [-5.31, 1.14, 25.47], [-3.59, 2.07, 6.52], [-3.59, -0.01, 7.31], [-1.79, 1.04, 8.05], [-3.59, -0.0, 9.46], [-1.8, 1.03, 10.21], [-3.59, 2.07, 10.94], [-1.8, 1.04, 12.41], [-3.59, 2.07, 13.14], [-3.59, 0.0, 13.87], [-3.59, 2.07, 15.34], [-3.59, 0.0, 16.07], [-1.8, 1.04, 16.81], [-3.59, 0.0, 18.27], [-1.8, 1.04, 19.01], [-3.59, 2.07, 19.74], [-1.91, 1.0, 21.26], [-3.63, 2.08, 21.9], [-3.7, -0.24, 22.88], [-3.53, 2.12, 23.97], [-3.59, -0.1, 25.1], [-1.96, 1.29, 25.67], [-5.39, 5.19, 6.52], [-5.39, 3.1, 7.31], [-3.59, 4.15, 8.05], [-5.39, 3.11, 9.46], [-3.6, 4.15, 10.21], [-5.39, 5.18, 10.94], [-3.59, 4.15, 12.41], [-5.39, 5.19, 13.14], [-5.39, 3.11, 13.87], [-5.39, 5.19, 15.34], [-5.39, 3.11, 16.07], [-3.59, 4.15, 16.81], [-5.39, 3.11, 18.27], [-3.59, 4.15, 19.01], [-5.39, 5.19, 19.74], [-3.66, 4.1, 21.27], [-5.43, 5.19, 21.92], [-5.58, 3.09, 22.8], [-5.36, 5.28, 24.15], [-5.14, 3.16, 24.9], [-3.49, 4.19, 25.55], [-7.18, -4.15, 6.52], [-1.8, 9.33, 7.31], [-7.18, 4.15, 8.05], [-8.98, 3.11, 9.46], [-7.19, 4.15, 10.21], [-7.18, -4.15, 10.94], [-7.19, 4.15, 12.41], [-7.19, -4.15, 13.14], [0.0, 0.0, 13.87], [-7.19, -4.15, 15.34], [0.0, 0.0, 16.07], [-7.19, 4.15, 16.81], [0.0, 0.0, 18.27], [-7.19, 4.15, 19.01], [-7.19, -4.15, 19.74], [-7.17, 4.17, 21.18], [-7.12, -4.12, 21.91], [-7.19, -6.1, 22.67], [-7.13, -4.07, 24.23], [-7.19, -6.06, 24.94], [-7.02, 3.82, 25.41], [-1.79, 5.19, 6.52], [-1.8, 3.1, 7.31], [-7.18, -2.08, 8.05], [-1.8, 3.11, 9.46], [-7.19, -2.08, 10.21], [-1.8, 5.18, 10.94], [-7.19, -2.07, 12.41], [-1.8, 5.19, 13.14], [-1.8, 3.11, 13.87], [-1.8, 5.19, 15.34], [-1.8, 3.11, 16.07], [-7.19, -2.07, 16.81], [-1.8, 3.11, 18.27], [-7.19, -2.07, 19.01], [-1.8, 5.19, 19.74], [-7.16, -2.09, 21.14], [-1.7, 5.23, 21.94], [-1.69, 3.16, 22.59], [-1.7, 5.26, 24.06], [-1.82, 3.15, 24.67], [-7.88, -2.22, 26.17], [-1.79, -1.04, 6.52], [-3.59, 6.21, 7.31], [-1.79, 7.26, 8.05], [-3.59, 6.22, 9.46], [-1.8, 7.26, 10.21], [-1.8, -1.04, 10.94], [-1.8, 7.26, 12.41], [-1.8, -1.04, 13.14], [-3.59, 6.22, 13.87], [-1.8, -1.04, 15.34], [-3.59, 6.22, 16.07], [-1.8, 7.26, 16.81], [-3.59, 6.22, 18.27], [-1.8, 7.26, 19.01], [-1.8, -1.04, 19.74], [-1.83, 7.29, 21.24], [-1.83, -1.02, 21.98], [-3.59, 6.24, 22.68], [-1.68, -1.02, 24.28], [-3.55, 6.22, 24.78], [-2.13, 6.57, 26.28], [-2.75, 7.76, 49.34], [-7.2, 2.07, 49.52], [-7.28, -5.21, 49.52], [-2.3, 5.43, 47.22], [-8.59, 1.76, 47.29], [-5.89, -4.9, 47.29], [-7.68, 0.77, 45.08], [-0.48, -0.23, 45.11], [-6.8, 3.32, 45.11], [-8.13, 3.1, 42.94], [-5.45, -3.68, 42.93], [-1.83, 6.77, 42.93], [-2.74, 7.77, 40.76], [-7.22, 2.11, 40.76], [-7.25, -5.24, 40.76], [-2.3, 5.44, 38.58], [-8.59, 1.76, 38.58], [-5.87, -4.9, 38.58], [-7.68, 0.77, 36.4], [-0.48, -0.23, 36.41], [-6.8, 3.32, 36.41], [-8.13, 3.1, 34.23], [-5.45, -3.68, 34.23], [-1.83, 6.77, 34.23], [-2.74, 7.77, 32.07], [-7.19, 2.12, 32.06], [-7.24, -5.22, 32.03], [-2.27, 5.4, 29.91], [-8.61, 1.76, 29.95], [-5.83, -4.93, 29.8], [-7.69, 0.8, 27.81], [-0.44, -0.17, 27.86], [-6.84, 3.44, 27.4], [-1.85, 3.1, 49.34], [-6.3, -2.6, 49.52], [-8.18, -0.54, 49.52], [-1.4, 0.76, 47.22], [-7.69, -2.9, 47.29], [-6.78, -0.23, 47.29], [-6.79, -3.9, 45.08], [-1.38, 4.44, 45.11], [-5.9, -1.35, 45.11], [-7.24, -1.56, 42.94], [-6.35, 0.99, 42.93], [-0.93, 2.1, 42.93], [-1.85, 3.1, 40.76], [-6.32, -2.56, 40.76], [-8.14, -0.57, 40.76], [-1.4, 0.77, 38.58], [-7.7, -2.9, 38.58], [-6.77, -0.23, 38.58], [-6.78, -3.9, 36.4], [-1.38, 4.44, 36.41], [-5.9, -1.35, 36.41], [-7.24, -1.56, 34.23], [-6.35, 0.99, 34.23], [-0.93, 2.1, 34.23], [-1.85, 3.1, 32.05], [-6.32, -2.56, 32.08], [-8.15, -0.57, 32.08], [-1.45, 0.81, 29.88], [-7.64, -2.92, 29.91], [-6.79, -0.21, 29.94], [-6.64, -3.77, 27.7], [-1.4, 4.41, 27.77], [-5.8, -1.27, 27.84], [-6.34, 4.65, 49.34], [-3.6, 5.18, 49.52], [-3.69, -2.1, 49.52], [-5.89, 2.32, 47.22], [-5.0, 4.87, 47.29], [-2.29, -1.79, 47.29], [-4.09, 3.88, 45.08], [-4.07, -3.34, 45.11], [-3.21, 6.43, 45.11], [-4.54, 6.21, 42.94], [-1.86, -0.57, 42.93], [-5.42, 3.66, 42.93], [-6.34, 4.66, 40.76], [-3.63, 5.22, 40.76], [-3.65, -2.13, 40.76], [-5.89, 2.32, 38.58], [-5.0, 4.88, 38.58], [-2.28, -1.78, 38.58], [-4.09, 3.88, 36.4], [-4.08, -3.34, 36.41], [-3.21, 6.43, 36.41], [-4.54, 6.21, 34.23], [-1.86, -0.57, 34.23], [-5.42, 3.66, 34.23], [-6.34, 4.65, 32.05], [-3.62, 5.21, 32.07], [-3.67, -2.14, 32.09], [-5.9, 2.34, 29.83], [-4.96, 4.84, 29.9], [-2.32, -1.77, 29.96], [-4.12, 3.88, 27.64], [-4.08, -3.36, 27.77], [-3.15, 6.5, 27.85], [-5.44, -0.01, 49.34], [-2.7, 0.51, 49.52], [-4.58, 2.57, 49.52], [-4.99, -2.35, 47.22], [-4.1, 0.21, 47.29], [-3.19, 2.88, 47.29], [-3.19, -0.79, 45.08], [-4.97, 1.33, 45.11], [-2.31, 1.77, 45.11], [-3.64, 1.55, 42.94], [-2.76, 4.1, 42.93], [-4.53, -1.01, 42.93], [-5.44, -0.01, 40.76], [-2.73, 0.55, 40.76], [-4.55, 2.54, 40.76], [-4.99, -2.34, 38.58], [-4.1, 0.21, 38.58], [-3.18, 2.88, 38.58], [-3.19, -0.79, 36.4], [-4.98, 1.33, 36.41], [-2.31, 1.76, 36.41], [-3.64, 1.55, 34.23], [-2.76, 4.1, 34.23], [-4.53, -1.01, 34.23], [-5.43, 0.01, 32.06], [-2.75, 0.54, 32.05], [-4.53, 2.56, 32.01], [-4.96, -2.34, 29.94], [-4.15, 0.28, 29.8], [-3.13, 2.86, 29.78], [-3.15, -0.87, 27.76], [-5.17, 1.33, 27.44], [-2.41, 1.57, 27.51]], "largest_force_eV_per_A": 0.032}, "notes_on_the_results": {"warnings": ["The slab of RuAl₂ carries a field, by which its levels are put 0.15 eV lower at the interface than in its middle. The values are less sure for that.", "Alone, the slab of RuAl₂ has states deep in its gap, as a face that isn't fully reconstructed does. Its bare levels, the dipole and the work may therefore be far from a real surface's."]}, "run_times": ["structure search with the learned potential PET-MAD and D3 (279 atoms): 607 s on 16 vCPUs (AMD EPYC).", "r²SCAN+rVV10 potentials and edges of a bulk crystal in our DFT code, 2 runs (3 to 6 atoms): 3 to 6 s each on 16 vCPUs (AMD EPYC).", "HSE06 band edges of a bulk crystal in our DFT code, 2 runs (3 to 6 atoms): 7 to 12 s each on 16 vCPUs (Intel Xeon).", "r²SCAN+rVV10 relaxation of a slab in our DFT code, 3 runs (132 to 279 atoms): 78 to 725 s each on 16 vCPUs (AMD EPYC).", "r²SCAN+rVV10 single point of a slab in our DFT code (279 atoms): 697 s on 60 vCPUs (AMD EPYC).", "r²SCAN+rVV10 single point of a slab in our DFT code, 2 runs (132 to 147 atoms): 122 to 148 s each on 16 vCPUs (AMD EPYC)."]}